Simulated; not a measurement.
{"material": "amorphous Si₆₁Mg₂₉Ti₁₀ oxynitride with 31% N", "family": "silicate, aluminate and oxynitride glasses", "design": {"Al": 0, "Mg": 29, "Sr": 0, "La": 0, "Y": 0, "Sc": 0, "Ta": 0, "Ti": 10, "nitrogen": 31}, "nominal_atomic_percent": {"Si": 24.59, "Mg": 11.69, "Ti": 4.03, "O": 41.18, "N": 18.5}, "method": "One small cell of this glass, which a learned potential quenched from the melt. r²SCAN in the DFT code relaxed the atoms without spin, in a cell whose volume the potential had set, and HSE06 was run on the result. A gap lies between a cell's highest filled and lowest empty levels at Γ, so tail and defect states count. The formation energy is from the elements' crystals and O₂ and N₂ molecules, with no correction. The quench is many orders of magnitude faster than any real melt's, and the glass has no hydrogen or pores, so a deposited film may be denser or lighter. This composition may crystallise, unmix or lose nitrogen when it is really melted.", "check_against_measurements": "None of these values has been checked against measurements.", "atoms_in_the_cell": {"Mg": 9, "N": 16, "O": 33, "Si": 20, "Ti": 4}, "shows_crystalline_order": false, "formation_energy_ev_per_atom": -2.28, "r2scan_gap_ev": 2.372, "hse06_gap_ev": 3.473, "relaxation": {"converged": true, "steps": 13, "energy_change_ev": -0.259, "largest_force_left_ev_per_angstrom": 0.053}, "structure_from_the_learned_potential": {"cubic_cell_side_angstrom": 10.069, "positions_angstrom": {"Mg": [[8.179, 9.403, 0.529], [8.561, 8.756, 4.202], [2.827, 7.932, 0.012], [0.914, 6.112, 3.226], [3.368, 2.871, 1.879], [5.003, 0.475, 0.478], [8.294, 9.558, 7.08], [3.615, 6.133, 6.817], [6.082, 7.093, 9.25]], "N": [[2.772, 4.217, 7.465], [9.662, 5.225, 0.046], [9.857, 9.865, 1.988], [5.791, 1.182, 8.842], [2.871, 8.791, 5.249], [6.255, 6.09, 0.956], [9.321, 0.02, 8.87], [9.756, 7.436, 9.019], [1.354, 2.955, 5.568], [7.299, 5.489, 5.706], [9.962, 4.91, 4.636], [0.474, 8.06, 4.076], [4.878, 9.603, 4.091], [1.156, 7.339, 1.479], [9.974, 2.306, 0.566], [4.552, 4.438, 2.37]], "O": [[0.587, 4.412, 2.194], [2.961, 6.347, 8.972], [6.491, 9.8, 1.678], [0.896, 2.043, 8.128], [5.11, 9.33, 6.834], [6.995, 8.785, 8.605], [2.497, 9.309, 2.547], [6.263, 3.697, 7.72], [7.63, 5.844, 8.406], [4.579, 1.367, 2.101], [8.271, 2.449, 8.609], [8.54, 7.317, 1.469], [4.439, 4.371, 9.749], [2.053, 3.922, 0.115], [8.599, 0.452, 5.262], [1.884, 9.191, 9.034], [6.966, 7.411, 3.474], [1.776, 6.622, 6.117], [5.494, 6.342, 7.355], [2.442, 4.903, 3.905], [3.587, 1.258, 6.188], [8.008, 3.145, 5.083], [4.642, 5.952, 4.933], [0.392, 8.783, 6.774], [6.495, 3.333, 0.364], [9.428, 2.122, 3.299], [3.688, 7.126, 2.985], [9.844, 5.003, 7.403], [7.833, 5.077, 3.04], [4.645, 8.859, 9.493], [7.52, 8.221, 5.848], [1.682, 2.015, 2.543], [6.809, 1.434, 3.651]], "Si": [[4.111, 9.904, 5.682], [6.67, 2.626, 8.929], [8.283, 4.679, 4.592], [1.324, 8.121, 5.567], [8.212, 1.726, 4.386], [0.929, 8.712, 2.5], [3.011, 4.74, 9.089], [3.925, 5.526, 3.495], [9.657, 1.666, 9.03], [3.511, 8.623, 3.63], [6.665, 5.176, 7.247], [5.619, 9.644, 8.363], [5.493, 4.58, 0.944], [5.724, 0.508, 2.915], [9.903, 6.864, 0.596], [9.235, 5.85, 8.598], [0.205, 1.416, 2.008], [0.483, 3.937, 0.664], [0.44, 8.919, 8.486], [7.308, 6.408, 2.2]], "Ti": [[1.053, 4.824, 6.165], [0.988, 3.38, 3.824], [2.318, 2.398, 7.02], [6.337, 7.036, 5.251]]}}, "structure_relaxed_by_dft": {"cubic_cell_side_angstrom": 10.069, "positions_angstrom": {"Mg": [[8.18, 9.379, 0.553], [8.614, 8.849, 4.245], [2.833, 7.94, 9.955], [1.059, 6.092, 3.201], [3.51, 2.773, 2.592], [5.033, 0.541, 0.533], [8.266, 9.608, 7.112], [3.621, 6.177, 6.724], [6.086, 7.104, 9.204]], "N": [[2.768, 4.196, 7.366], [9.551, 5.235, 0.109], [9.86, 9.89, 2.025], [5.773, 1.209, 8.838], [2.841, 8.724, 5.283], [6.233, 6.122, 0.935], [9.328, 0.027, 8.905], [9.781, 7.417, 9.025], [1.28, 2.905, 5.592], [7.334, 5.551, 5.665], [9.98, 4.906, 4.63], [0.472, 8.032, 4.061], [4.878, 9.432, 4.109], [1.152, 7.361, 1.452], [10.042, 2.315, 0.573], [4.647, 4.417, 2.388]], "O": [[0.692, 4.422, 2.183], [2.951, 6.414, 8.754], [6.479, 9.718, 1.663], [0.924, 2.02, 8.133], [5.036, 9.322, 6.879], [6.962, 8.805, 8.587], [2.486, 9.309, 2.598], [6.279, 3.711, 7.661], [7.611, 5.852, 8.382], [4.645, 1.291, 2.251], [8.285, 2.458, 8.634], [8.516, 7.392, 1.433], [4.405, 4.535, 9.697], [1.922, 4.104, 9.983], [8.747, 0.549, 5.358], [1.886, 9.217, 8.957], [6.996, 7.408, 3.473], [1.722, 6.558, 6.055], [5.508, 6.363, 7.299], [2.563, 4.667, 3.92], [3.566, 1.252, 6.058], [7.905, 3.183, 4.989], [4.654, 6.002, 4.906], [0.358, 8.748, 6.776], [6.433, 3.352, 0.32], [9.413, 2.162, 3.287], [3.489, 7.019, 3.001], [9.833, 4.941, 7.469], [7.894, 5.118, 2.979], [4.627, 8.92, 9.54], [7.48, 8.349, 5.828], [1.687, 1.995, 2.651], [6.903, 1.175, 3.724]], "Si": [[4.077, 9.852, 5.681], [6.665, 2.652, 8.897], [8.283, 4.712, 4.536], [1.276, 8.083, 5.57], [8.249, 1.731, 4.413], [0.923, 8.715, 2.499], [2.982, 4.813, 8.983], [3.969, 5.473, 3.51], [9.679, 1.675, 9.047], [3.453, 8.534, 3.658], [6.67, 5.2, 7.193], [5.583, 9.663, 8.391], [5.464, 4.606, 0.896], [5.768, 0.342, 2.959], [9.885, 6.866, 0.601], [9.21, 5.843, 8.632], [0.243, 1.435, 2.024], [0.48, 3.981, 0.656], [0.424, 8.914, 8.478], [7.319, 6.434, 2.154]], "Ti": [[1.034, 4.796, 6.243], [0.927, 3.405, 3.861], [2.315, 2.375, 6.98], [6.366, 7.124, 5.229]]}}, "run_times": ["a learned potential's quench at 7 K/ps in LAMMPS, 4 melts to a run, 4 runs (399 to 402 atoms): 4,578 to 5,306 s each on 4 vCPUs (AMD EPYC).", "a learned potential's quench of 6 small cells in LAMMPS (77 atoms): 271 s on 4 vCPUs (AMD EPYC).", "r²SCAN relaxation, 6 runs (77 to 82 atoms): 26 to 99 s each on 16 vCPUs (AMD EPYC, Intel Xeon).", "r²SCAN single point, 6 runs (77 to 82 atoms): 6 to 14 s each on 16 vCPUs (AMD EPYC, Intel Xeon).", "HSE06 single point, 6 runs (77 to 82 atoms): 15 to 25 s each on 16 vCPUs (AMD EPYC, Intel Xeon)."]}